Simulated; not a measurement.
{"material": "amorphous Si₇₁Sc₂₉ oxide", "family": "silicate, aluminate and oxynitride glasses", "design": {"Al": 0, "Mg": 0, "Sr": 0, "La": 0, "Y": 0, "Sc": 29, "Ta": 0, "Ti": 0, "nitrogen": 0}, "nominal_atomic_percent": {"Si": 24.87, "Sc": 10.16, "O": 64.97}, "method": "One small cell of this glass, which a learned potential quenched from the melt. r²SCAN in the DFT code relaxed the atoms without spin, in a cell whose volume the potential had set, and HSE06 was run on the result. A gap lies between a cell's highest filled and lowest empty levels at Γ, so tail and defect states count. The formation energy is from the elements' crystals and O₂ and N₂ molecules, with no correction. The quench is many orders of magnitude faster than any real melt's, and the glass has no hydrogen or pores, so a deposited film may be denser or lighter. This composition may crystallise or unmix when it is really melted.", "check_against_measurements": "None of these values has been checked against measurements.", "atoms_in_the_cell": {"O": 52, "Sc": 8, "Si": 20}, "shows_crystalline_order": false, "formation_energy_ev_per_atom": -3.098, "r2scan_gap_ev": 4.543, "hse06_gap_ev": 5.877, "relaxation": {"converged": true, "steps": 8, "energy_change_ev": -0.111, "largest_force_left_ev_per_angstrom": 0.029}, "structure_from_the_learned_potential": {"cubic_cell_side_angstrom": 10.442, "positions_angstrom": {"O": [[3.733, 8.156, 5.825], [3.974, 4.316, 8.573], [3.039, 3.56, 2.302], [0.835, 8.232, 8.326], [10.028, 9.707, 3.118], [6.981, 3.072, 10.134], [7.665, 0.11, 4.088], [9.695, 10.081, 5.731], [1.446, 9.219, 1.163], [8.387, 8.087, 4.313], [3.506, 7.341, 0.026], [5.045, 10.362, 3.819], [9.998, 6.406, 7.063], [8.418, 6.016, 2.668], [4.847, 6.93, 7.715], [7.177, 8.217, 1.867], [0.746, 2.409, 2.918], [2.934, 9.819, 9.472], [2.953, 0.974, 2.528], [6.27, 6.591, 3.9], [8.99, 4.093, 8.693], [8.623, 3.031, 2.542], [5.382, 2.428, 1.609], [6.204, 9.701, 6.159], [1.147, 8.138, 5.625], [8.58, 1.791, 6.659], [2.486, 0.037, 5.754], [10.263, 0.644, 8.312], [4.839, 4.947, 0.852], [9.502, 9.324, 0.457], [7.809, 8.209, 8.689], [4.34, 5.623, 5.473], [7.736, 3.916, 5.262], [6.204, 1.792, 5.389], [2.73, 9.042, 3.59], [5.281, 4.356, 3.342], [4.602, 1.957, 9.564], [5.461, 8.866, 9.616], [6.664, 3.239, 7.567], [2.698, 2.437, 4.683], [3.67, 6.509, 3.074], [9.298, 6.363, 0.122], [0.737, 1.875, 6.314], [0.23, 7.307, 2.126], [2.27, 6.333, 7.077], [3.327, 2.068, 7.207], [6.859, 5.493, 8.997], [4.119, 9.279, 1.48], [0.078, 4.665, 1.807], [10.157, 2.326, 0.487], [6.667, 0.534, 0.222], [1.963, 2.72, 9.28]], "Sc": [[7.442, 4.213, 3.425], [8.797, 6.41, 8.658], [7.425, 9.178, 0.114], [0.936, 9.708, 9.547], [6.132, 8.525, 7.719], [4.776, 5.782, 9.501], [0.036, 2.658, 9.093], [2.59, 7.559, 1.854]], "Si": [[7.505, 7.357, 3.157], [9.725, 6.031, 1.602], [4.809, 5.843, 3.95], [2.328, 2.346, 3.108], [3.985, 8.926, 10.265], [2.34, 1.632, 6.032], [5.901, 1.924, 0.117], [6.246, 0.238, 4.895], [10.405, 8.954, 1.738], [3.471, 2.791, 8.686], [4.58, 3.805, 1.912], [3.798, 10.108, 2.853], [2.473, 8.97, 5.23], [8.956, 9.621, 4.345], [0.898, 7.266, 7.036], [7.305, 2.694, 6.195], [10.089, 3.052, 1.905], [7.366, 3.946, 8.849], [9.913, 0.907, 6.723], [3.752, 6.684, 6.555]]}}, "structure_relaxed_by_dft": {"cubic_cell_side_angstrom": 10.442, "positions_angstrom": {"O": [[3.762, 8.14, 5.827], [3.961, 4.327, 8.59], [3.036, 3.557, 2.278], [0.876, 8.305, 8.308], [10.0, 9.69, 3.09], [6.975, 3.063, 10.141], [7.667, 0.075, 4.075], [9.706, 10.065, 5.717], [1.445, 9.212, 1.16], [8.404, 8.054, 4.341], [3.433, 7.356, 0.071], [5.042, 10.398, 3.826], [10.011, 6.433, 7.119], [8.416, 5.981, 2.67], [4.852, 6.936, 7.735], [7.228, 8.215, 1.895], [0.742, 2.433, 2.923], [2.943, 9.851, 9.506], [2.932, 0.98, 2.51], [6.278, 6.58, 3.898], [8.986, 4.073, 8.684], [8.62, 3.039, 2.578], [5.38, 2.416, 1.613], [6.21, 9.755, 6.177], [1.171, 8.136, 5.633], [8.623, 1.809, 6.572], [2.557, 0.029, 5.783], [10.244, 0.67, 8.3], [4.854, 4.923, 0.837], [9.506, 9.328, 0.422], [7.74, 8.212, 8.67], [4.356, 5.615, 5.485], [7.739, 3.987, 5.305], [6.249, 1.832, 5.314], [2.739, 9.051, 3.612], [5.288, 4.348, 3.342], [4.58, 1.967, 9.58], [5.436, 8.815, 9.679], [6.679, 3.162, 7.576], [2.73, 2.435, 4.667], [3.674, 6.478, 3.067], [9.215, 6.381, 0.107], [0.78, 1.834, 6.289], [0.203, 7.296, 2.083], [2.282, 6.349, 7.101], [3.36, 2.1, 7.192], [6.839, 5.448, 8.955], [4.109, 9.268, 1.519], [0.055, 4.653, 1.712], [10.12, 2.275, 0.504], [6.651, 0.525, 0.2], [1.949, 2.721, 9.25]], "Sc": [[7.442, 4.218, 3.462], [8.734, 6.41, 8.649], [7.427, 9.17, 0.123], [0.946, 9.749, 9.534], [6.057, 8.586, 7.746], [4.795, 5.771, 9.513], [0.021, 2.665, 9.114], [2.578, 7.564, 1.887]], "Si": [[7.527, 7.337, 3.172], [9.693, 6.032, 1.564], [4.814, 5.834, 3.956], [2.329, 2.359, 3.103], [3.952, 8.923, 10.303], [2.378, 1.629, 6.025], [5.892, 1.922, 0.114], [6.261, 0.259, 4.888], [10.397, 8.951, 1.706], [3.464, 2.794, 8.687], [4.59, 3.801, 1.907], [3.787, 10.129, 2.867], [2.501, 8.963, 5.249], [8.962, 9.595, 4.342], [0.91, 7.285, 7.056], [7.327, 2.705, 6.177], [10.073, 3.05, 1.902], [7.371, 3.911, 8.84], [9.94, 0.901, 6.701], [3.77, 6.676, 6.569]]}}, "run_times": ["a learned potential's quench at 7 K/ps in LAMMPS, 4 melts to a run, 4 runs (397 to 402 atoms): 4,138 to 4,921 s each on 4 vCPUs (AMD EPYC, Intel Xeon).", "a learned potential's quench of 6 small cells in LAMMPS (80 atoms): 175 s on 4 vCPUs (AMD EPYC).", "r²SCAN relaxation, 6 runs (80 atoms): 29 to 78 s each on 16 vCPUs (AMD EPYC, Intel Xeon).", "r²SCAN single point, 6 runs (80 atoms): 6 to 13 s each on 16 vCPUs (AMD EPYC, Intel Xeon).", "HSE06 single point, 6 runs (80 atoms): 18 to 39 s each on 16 vCPUs (AMD EPYC, Intel Xeon)."]}